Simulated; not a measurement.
{"series": "Cu clusters on Al(111)", "what_changes": "the number of atoms", "about": "These values are gathered from the members' own records, and the series may have further members that aren't given here. A pair of members is compared in the methods that have both. The methods disagree on it if two put it in opposite orders, each by more than any stated margin, and it's otherwise too close to tell if one is within that margin. Signs are counted likewise. A percentage is null where the mean size is within the margin. Agreement between methods doesn't show that they're right.", "quantities": [{"quantity": "binding of the last atom, against a lone adatom, in eV", "methods_and_checks": ["Slab DFT in our DFT code, on the lowest flat and heaped clusters that a search with learned potentials and DFT found. Each semilocal method relaxed those, and any hybrid's or VASP's values are single points. A positive binding is a gain. One that breaks or much stretches a bond of the slab counts as reacted, and is used only where no other was found, or where most clusters react. A cluster is heaped if an atom sits on top of others, or stands over 1.2 Å above one and clearly further from the slab, so an upright one counts. Any other is called flat, and can be tilted, puckered or even three-dimensional. Either may be a saddle. This method missed our own marks against measurements. In r²SCAN+rVV10, dimers' binding on metals had a median error of 47% (0.09 eV; always guessing the measured median gives 34%), too strong in 6 of 14, with the right sign in 10 of 11 changes over 0.1 eV. Lone atoms' binding, nearly all on metals, had a median error of 26% (0.53 eV; always guessing the measured median gives 15%), too strong in 21 of 26, with the right sign in 48 of 62 changes over 0.1 eV. Whether the flat cluster of six is the lower gave the observed wetting in 50 of 59 pairs, and wrongly said 'wets' in 9 and 'does not wet' in 0, while guessing that metals alone are wetted gets 50. No nitride, silica or passivated face was among these. The search can miss a form's lowest cluster, and the slab, its mesh or a sheet's cell can be too small. A search of twice the effort from another seed, on 25 random pairs whose surface mostly stays intact, ended over 0.1 eV lower for 8 of 129 structures and as much higher for 1 (by at most 1.2 eV, or 11% of that one's binding against free atoms). It found 6 forms that the first hadn't, and missed 3. With a denser mesh (and a metal one layer thicker) or a wider sheet, the binding per atom of 12 clusters of four against free atoms moved by at most 0.09 eV (2%). Heaped less flat moved by at most 0.11 eV (10% of its mean size), but for one case whose new search missed the lowest heap, by 2.0 eV."], "members": [{"member": "2 atoms", "r²SCAN+rVV10": 0.48, "RPBE": 0.33, "PBEsol": 0.45}, {"member": "3 atoms", "r²SCAN+rVV10": 0.81, "RPBE": 0.55, "PBEsol": 0.74}, {"member": "4 atoms", "r²SCAN+rVV10": 0.67, "RPBE": 0.43, "PBEsol": 0.64}, {"member": "5 atoms", "r²SCAN+rVV10": 0.76, "RPBE": 0.51, "PBEsol": 0.68}, {"member": "6 atoms", "r²SCAN+rVV10": 0.78, "RPBE": 0.53, "PBEsol": 0.7}], "agreement": {"margin": 0.05, "all methods": {"on_each_member's_sign": {"agree": 5, "disagree": 0}, "on_each_pair's_order": {"agree": 6, "disagree": 0, "too_close_to_tell": 4}}, "RPBE against r²SCAN+rVV10": {"on_each_member's_sign": {"agree": 5, "disagree": 0}, "on_each_pair's_order": {"agree": 7, "disagree": 0, "too_close_to_tell": 3}, "mean_difference": -0.23, "mean_absolute_difference_as_percent_of_the_mean_size": 32.9, "mean_absolute_difference_in_changes_between_members_as_percent_of_their_mean_size": 29.9}, "PBEsol against r²SCAN+rVV10": {"on_each_member's_sign": {"agree": 5, "disagree": 0}, "on_each_pair's_order": {"agree": 6, "disagree": 0, "too_close_to_tell": 4}, "mean_difference": -0.058, "mean_absolute_difference_as_percent_of_the_mean_size": 8.3, "mean_absolute_difference_in_changes_between_members_as_percent_of_their_mean_size": 19.5}}}, {"quantity": "energy per atom over the bulk metal, in eV", "methods_and_checks": ["Slab DFT in our DFT code, on the lowest flat and heaped clusters that a search with learned potentials and DFT found. Each semilocal method relaxed those, and any hybrid's or VASP's values are single points. A positive binding is a gain. One that breaks or much stretches a bond of the slab counts as reacted, and is used only where no other was found, or where most clusters react. A cluster is heaped if an atom sits on top of others, or stands over 1.2 Å above one and clearly further from the slab, so an upright one counts. Any other is called flat, and can be tilted, puckered or even three-dimensional. Either may be a saddle. This method missed our own marks against measurements. In r²SCAN+rVV10, dimers' binding on metals had a median error of 47% (0.09 eV; always guessing the measured median gives 34%), too strong in 6 of 14, with the right sign in 10 of 11 changes over 0.1 eV. Lone atoms' binding, nearly all on metals, had a median error of 26% (0.53 eV; always guessing the measured median gives 15%), too strong in 21 of 26, with the right sign in 48 of 62 changes over 0.1 eV. Whether the flat cluster of six is the lower gave the observed wetting in 50 of 59 pairs, and wrongly said 'wets' in 9 and 'does not wet' in 0, while guessing that metals alone are wetted gets 50. No nitride, silica or passivated face was among these. The search can miss a form's lowest cluster, and the slab, its mesh or a sheet's cell can be too small. A search of twice the effort from another seed, on 25 random pairs whose surface mostly stays intact, ended over 0.1 eV lower for 8 of 129 structures and as much higher for 1 (by at most 1.2 eV, or 11% of that one's binding against free atoms). It found 6 forms that the first hadn't, and missed 3. With a denser mesh (and a metal one layer thicker) or a wider sheet, the binding per atom of 12 clusters of four against free atoms moved by at most 0.09 eV (2%). Heaped less flat moved by at most 0.11 eV (10% of its mean size), but for one case whose new search missed the lowest heap, by 2.0 eV."], "members": [{"member": "2 atoms", "r²SCAN+rVV10": 0.82, "RPBE": 0.43, "PBEsol": 0.7}, {"member": "3 atoms", "r²SCAN+rVV10": 0.63, "RPBE": 0.3, "PBEsol": 0.52}, {"member": "4 atoms", "r²SCAN+rVV10": 0.57, "RPBE": 0.26, "PBEsol": 0.46}, {"member": "5 atoms", "r²SCAN+rVV10": 0.51, "RPBE": 0.23, "PBEsol": 0.42}, {"member": "6 atoms", "r²SCAN+rVV10": 0.48, "RPBE": 0.2, "PBEsol": 0.39}], "agreement": {"margin": 0.04, "all methods": {"on_each_member's_sign": {"agree": 5, "disagree": 0}, "on_each_pair's_order": {"agree": 7, "disagree": 0, "too_close_to_tell": 3}}, "RPBE against r²SCAN+rVV10": {"on_each_member's_sign": {"agree": 5, "disagree": 0}, "on_each_pair's_order": {"agree": 7, "disagree": 0, "too_close_to_tell": 3}, "mean_difference": -0.318, "mean_absolute_difference_as_percent_of_the_mean_size": 52.8, "mean_absolute_difference_in_changes_between_members_as_percent_of_their_mean_size": 33.8}, "PBEsol against r²SCAN+rVV10": {"on_each_member's_sign": {"agree": 5, "disagree": 0}, "on_each_pair's_order": {"agree": 8, "disagree": 0, "too_close_to_tell": 2}, "mean_difference": -0.104, "mean_absolute_difference_as_percent_of_the_mean_size": 17.3, "mean_absolute_difference_in_changes_between_members_as_percent_of_their_mean_size": 10.0}}}, {"quantity": "heaped less flat, for the whole cluster (positive if flat is lower), in eV", "methods_and_checks": ["Slab DFT in our DFT code, on the lowest flat and heaped clusters that a search with learned potentials and DFT found. Each semilocal method relaxed those, and any hybrid's or VASP's values are single points. A positive binding is a gain. One that breaks or much stretches a bond of the slab counts as reacted, and is used only where no other was found, or where most clusters react. A cluster is heaped if an atom sits on top of others, or stands over 1.2 Å above one and clearly further from the slab, so an upright one counts. Any other is called flat, and can be tilted, puckered or even three-dimensional. Either may be a saddle. This method missed our own marks against measurements. In r²SCAN+rVV10, dimers' binding on metals had a median error of 47% (0.09 eV; always guessing the measured median gives 34%), too strong in 6 of 14, with the right sign in 10 of 11 changes over 0.1 eV. Lone atoms' binding, nearly all on metals, had a median error of 26% (0.53 eV; always guessing the measured median gives 15%), too strong in 21 of 26, with the right sign in 48 of 62 changes over 0.1 eV. Whether the flat cluster of six is the lower gave the observed wetting in 50 of 59 pairs, and wrongly said 'wets' in 9 and 'does not wet' in 0, while guessing that metals alone are wetted gets 50. No nitride, silica or passivated face was among these. The search can miss a form's lowest cluster, and the slab, its mesh or a sheet's cell can be too small. A search of twice the effort from another seed, on 25 random pairs whose surface mostly stays intact, ended over 0.1 eV lower for 8 of 129 structures and as much higher for 1 (by at most 1.2 eV, or 11% of that one's binding against free atoms). It found 6 forms that the first hadn't, and missed 3. With a denser mesh (and a metal one layer thicker) or a wider sheet, the binding per atom of 12 clusters of four against free atoms moved by at most 0.09 eV (2%). Heaped less flat moved by at most 0.11 eV (10% of its mean size), but for one case whose new search missed the lowest heap, by 2.0 eV."], "members": [{"member": "3 atoms", "r²SCAN+rVV10": 1.32, "RPBE": 1.02}, {"member": "4 atoms", "r²SCAN+rVV10": 0.85, "RPBE": 0.65, "PBEsol": 0.88}, {"member": "5 atoms", "r²SCAN+rVV10": 0.86, "RPBE": 0.75, "PBEsol": 0.89}, {"member": "6 atoms", "r²SCAN+rVV10": 0.64, "RPBE": 0.61, "PBEsol": 0.63}], "agreement": {"margin": 0.05, "all methods": {"on_each_member's_sign": {"agree": 4, "disagree": 0}, "on_each_pair's_order": {"agree": 4, "disagree": 0, "too_close_to_tell": 2}}, "RPBE against r²SCAN+rVV10": {"on_each_member's_sign": {"agree": 4, "disagree": 0}, "on_each_pair's_order": {"agree": 4, "disagree": 0, "too_close_to_tell": 2}, "mean_difference": -0.16, "mean_absolute_difference_as_percent_of_the_mean_size": 17.4, "mean_absolute_difference_in_changes_between_members_as_percent_of_their_mean_size": 43.9}, "PBEsol against r²SCAN+rVV10": {"on_each_member's_sign": {"agree": 3, "disagree": 0}, "on_each_pair's_order": {"agree": 2, "disagree": 0, "too_close_to_tell": 1}, "mean_difference": 0.0167, "mean_absolute_difference_as_percent_of_the_mean_size": 3.0, "mean_absolute_difference_in_changes_between_members_as_percent_of_their_mean_size": 18.2}}}]}